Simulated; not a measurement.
{"material": "P6₃/mmc InGaO₃(0001) on R3m MoS₂(0001)", "family": "junctions of semiconductors and insulators", "design": {"substrate": "MoS2 R3m", "film": "InGaO3", "fit": 1}, "method": "One abrupt interface between two stoichiometric slabs in vacuum, at 0 K, with the film strained to the substrate. Indices are on the axes of each space group's standard setting. Each crystal was relaxed beforehand in r²SCAN+rVV10 in VASP. The learned potential PET-MAD ranked its faces and endings, and with D3 chose the arrangement, and but for magnetic metals and some other magnets set the film's thinning and inner displacements and each slab's far face, which DFT holds as they are. r²SCAN+rVV10 in our DFT code (PAW, 480 eV, dipole correction) relaxed up to 6 Å on each side of the interface, and the same atoms of each slab alone, for up to three pairs of endings. The values are those of the pair with the highest work of separation less the cost of its two cuts, which is the potential's less what the bare slabs gain in DFT. Band edges are those of the unstrained bulk crystals in HSE06, plus any spin–orbit shift from r²SCAN in VASP, lined up by the atoms' potentials in each slab's middle, and followed to the interface along any field there.", "check_against_measurements": {"summary": "The valence offsets were compared with published measurements on 103 pairs, whatever face was measured, and the conduction offsets on 40, many of them derived from measured gaps. They were 0.91 and 0.93 eV off (root mean square). Half of the valence offsets were within 0.38 eV, but 19 missed by over 1 eV, and the worst by 3.9 eV. Sorted afterwards, those with a face that is said to be made neutral by a partly filled plane, or with a warning of a field, did no better than predicting no change, and those with a gap of over 6 eV were about 1.2 eV off. The work and the dipole are unchecked. About a fifth of the library was added after this comparison: most of its magnets, ordered alloys and semimetals, every crystal of over 24 atoms, and those with Pr, Nd or a noble gas.", "properties": {"valence offset": {"bar": "missed, with a mean error in a change of 0.92 eV, against a bar of 0.35 and 1.76 for predicting no change", "least_change_taken_as_resolved": "0.95 eV"}, "conduction offset": {"bar": "missed, with a mean error in a change of 0.70 eV, against a bar of 0.35 and 1.42 for predicting no change", "least_change_taken_as_resolved": "0.95 eV"}}}, "known_limit": "Our DFT code often warns that a k-mesh, which is shifted off Γ, lacks the crystal's symmetry. For 107 bulk crystals with that warning, the HSE06 gaps were within 0.1 eV of VASP's. Its effect on the slabs is untested.", "warnings": ["Nothing tests how far the two crystals would react in time, or whether this interface could be grown. Other faces, endings or oxygen contents can give very different values."], "caution": "Some of these results are doubtful; see the notes after them.", "substrate": {"formula": "MoS2", "space_group": "R3m", "lattice_lengths_A": [3.178, 3.178, 18.608], "face": "(0001)", "cells_in_the_ending": 1, "outer_planes_before_relaxing": "S, Mo at 1.6 Å", "on_the_relaxed_bare_face": "each element's outermost atom lies at a depth of 0.0 Å for S and 1.6 Å for Mo", "hse06_gap_eV": 1.41, "r2scan_rvv10_gap_without_spin_orbit_coupling_eV": 1.02, "spin_orbit_coupling_included": true, "bare_ionisation_energy_eV": 5.74, "bare_electron_affinity_eV": 4.33}, "film": {"formula": "InGaO3", "space_group": "P6_3/mmc", "lattice_lengths_A": [3.322, 3.322, 12.027], "face": "(0001)", "cells_in_the_ending": 2, "outer_planes_before_relaxing": "GaO, O₂ at 2.0 Å", "on_the_relaxed_bare_face": "each element's outermost atom lies at a depth of 0.0 Å for O, 0.8 Å for Ga and 3.3 Å for In", "note": "The lattice lengths are the unstrained crystal's, and the bare levels the strained film's.", "hse06_gap_eV": 3.3, "r2scan_rvv10_gap_without_spin_orbit_coupling_eV": 2.19, "spin_orbit_coupling_included": true, "bare_ionisation_energy_eV": 10.15, "bare_electron_affinity_eV": 6.85}, "fit": "2 cells of InGaO₃(0001) on 2 of MoS₂(0001), with [2-1-10] along [1-210], in 17.5 Å² and 54 atoms; the film is strained by −4.3% and −4.3% in the plane and +3.9% along its normal", "values": {"valence_offset_eV": -3.83, "conduction_offset_eV": -1.94, "work_of_separation_J_per_m2": 0.29, "shortest_distance_across_A": 3.11, "interface_dipole_eV": 0.59, "alignment": "a broken gap (type III), with the lower conduction edge in InGaO₃ and the higher valence edge in MoS₂"}, "standard_errors": {"valence_offset_eV": 0.2, "conduction_offset_eV": 0.2, "interface_dipole_eV": 0.2}, "definitions": {"valence_offset_eV": "The film's valence edge less the substrate's.", "conduction_offset_eV": "The film's conduction edge less the substrate's.", "work_of_separation_J_per_m2": "The energy to part the interface into two relaxed slabs, with the film still strained.", "shortest_distance_across_A": "The shortest distance between an atom of the substrate and one of the film.", "interface_dipole_eV": "How far joining raises the film's levels against the substrate's, from where a common vacuum level puts them.", "standard_errors": "Rough allowances for tied endings, a field in a slab, charge in r²SCAN's bands or a semimetal's gap on the k-mesh. They aren't statistical, and leave out the method's own error."}, "search": ["the learned potential PET-MAD, with D3's dispersion, relaxed 32 placings, and has a work of separation of 0.48 J/m² for this one", "MoS₂ ends, before relaxing and in one cell of its face, in S, Mo at 1.6 Å", "InGaO₃(0001) is made neutral by a partly filled outer plane, and ends, before relaxing and in 2 cells of its face, in GaO, O₂ at 2.0 Å"], "other_endings": [], "bonding": "shortest distance across 3.11 Å (O–S, the film's atom first); contacts within 1.17 times their covalent radii and 0.7 Å of both atoms' shortest: none", "structure": {"cell_A": [[3.178, 0.0, 0.0], [0.0, 5.504, 0.0], [0.0, 0.0, 57.6]], "symbols": "S Mo S S Mo S S Mo S S Mo S S Mo S S Mo S S Mo S S Mo S Ga O O O In In O O Ga O Ga O O O In In O O Ga O Ga O O O In In O O O Ga", "substrate_atoms": 24, "positions_from_the_learned_potential_A": [[1.59, 0.93, 6.97], [1.59, 2.76, 8.52], [1.59, 0.93, 10.08], [3.18, 0.0, 13.11], [3.18, 1.83, 14.67], [0.0, 0.0, 16.22], [-0.0, 1.83, 19.31], [1.59, 0.92, 20.87], [0.0, 1.83, 22.42], [1.59, 0.9, 25.43], [1.59, 2.74, 26.97], [1.59, 0.92, 28.54], [3.18, 3.68, 6.97], [3.18, 0.01, 8.52], [3.18, 3.68, 10.08], [1.59, 2.75, 13.11], [1.59, 4.59, 14.67], [1.59, 2.75, 16.22], [1.59, 4.59, 19.31], [3.18, 3.67, 20.87], [1.59, 4.59, 22.42], [0.0, 3.66, 25.42], [0.0, 5.49, 26.99], [0.0, 3.65, 28.53], [0.91, 1.99, 49.84], [2.5, 2.08, 50.63], [2.51, 3.91, 48.11], [0.92, 1.31, 48.14], [0.92, 4.87, 47.1], [2.51, 2.18, 46.87], [0.92, 3.09, 45.81], [2.51, 0.3, 45.9], [0.92, 3.07, 43.86], [0.92, 4.91, 43.86], [2.51, 0.32, 43.86], [2.51, 2.15, 43.86], [0.92, 3.07, 41.87], [2.51, 0.32, 41.87], [0.92, 4.91, 40.74], [2.51, 2.15, 40.74], [2.51, 3.99, 39.61], [0.92, 1.24, 39.61], [2.51, 3.99, 37.61], [0.92, 4.91, 37.62], [0.92, 1.24, 37.61], [2.51, 2.16, 37.62], [2.51, 3.92, 35.65], [0.9, 1.31, 35.56], [0.96, 4.91, 34.68], [2.43, 2.14, 34.32], [0.72, 3.22, 33.28], [2.64, 0.2, 33.37], [1.58, 4.54, 31.02], [3.17, 4.52, 31.87]], "relaxed_positions_A": [[1.59, 0.93, 6.97], [1.59, 2.76, 8.52], [1.59, 0.93, 10.08], [3.18, 0.0, 13.11], [3.18, 1.83, 14.67], [0.0, 0.0, 16.22], [0.0, 1.83, 19.31], [1.59, 0.92, 20.87], [0.0, 1.83, 22.42], [1.59, 0.92, 25.45], [1.59, 2.76, 26.99], [1.59, 0.93, 28.56], [3.18, 3.68, 6.97], [3.18, 0.01, 8.52], [3.18, 3.68, 10.08], [1.59, 2.75, 13.11], [1.59, 4.59, 14.67], [1.59, 2.75, 16.22], [1.59, 4.59, 19.31], [3.18, 3.67, 20.87], [1.59, 4.59, 22.42], [-0.0, 3.68, 25.44], [-0.0, 5.51, 27.01], [-0.0, 3.66, 28.54], [0.91, 1.98, 49.87], [2.5, 2.06, 50.66], [2.51, 3.89, 48.13], [0.92, 1.3, 48.16], [0.92, 4.86, 47.13], [2.51, 2.16, 46.89], [0.92, 3.08, 45.84], [2.51, 0.29, 45.93], [0.92, 3.06, 43.89], [0.92, 4.89, 43.89], [2.51, 0.3, 43.89], [2.51, 2.14, 43.89], [0.92, 3.05, 41.89], [2.51, 0.3, 41.89], [0.92, 4.89, 40.76], [2.51, 2.14, 40.76], [2.51, 3.97, 39.63], [0.92, 1.22, 39.63], [2.51, 3.98, 37.64], [0.92, 4.89, 37.64], [0.92, 1.22, 37.64], [2.51, 2.14, 37.64], [2.52, 3.91, 35.69], [0.91, 1.29, 35.6], [0.97, 4.89, 34.7], [2.43, 2.13, 34.34], [0.73, 3.19, 33.32], [2.63, 0.19, 33.4], [1.59, 4.54, 31.07], [3.18, 4.51, 31.88]], "largest_force_eV_per_A": 0.017}, "notes_on_the_results": {"warnings": ["The slab of InGaO₃ carries a field, by which its levels are put 0.12 eV lower at the interface than in its middle. The values are less sure for that.", "In the slab of InGaO₃, the elements' potentials have shifted from the bulk's by amounts that differ by 0.42 eV, and their mean places its edges.", "InGaO₃'s bare levels, and so the dipole, are those of its partly filled plane, and may be far from a real surface's. So may the line-up, where the crystals hardly bond.", "In r²SCAN's narrower gaps the two crystals' bands overlap, so charge that passes between them may make the offsets too small.", "The joined cell has rearranged, moving an atom of Ga in InGaO₃ by 1.5 Å, and another search could end elsewhere.", "Alone, the slab of InGaO₃ has rearranged, moving an atom of Ga by 1.5 Å, much as in the joined cell. Its bare levels are that slab's, and the work is measured against it."]}, "run_times": ["structure search with the learned potential PET-MAD and D3 (54 atoms): 124 s on 16 vCPUs (AMD EPYC).", "r²SCAN+rVV10 potentials and edges of a bulk crystal in our DFT code, 2 runs (3 to 10 atoms): 6 to 9 s each on 16 vCPUs (AMD EPYC).", "HSE06 band edges of a bulk crystal in our DFT code, 2 runs (3 to 10 atoms): 8 to 17 s each on 16 vCPUs (AMD EPYC).", "r²SCAN+rVV10 relaxation of a slab in our DFT code, 3 runs (24 to 54 atoms): 21 to 181 s each on 16 vCPUs (AMD EPYC, Intel Xeon).", "r²SCAN+rVV10 single point of a slab in our DFT code, 3 runs (24 to 54 atoms): 12 to 58 s each on 16 vCPUs (AMD EPYC, Intel Xeon)."]}